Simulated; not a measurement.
{"series": "K in conducting nitrides, between the sites", "what_changes": "the host", "about": "These values are gathered from the members' own records, and the series may have further members that aren't given here. A pair of members is compared in the methods that have both. The methods disagree on it if two put it in opposite orders, each by more than any stated margin, and it's otherwise too close to tell if one is within that margin. Signs are counted likewise. A percentage is null where the mean size is within the margin. Agreement between methods doesn't show that they're right.", "quantities": [{"quantity": "the solution energy from the guest's element, in eV", "methods_and_checks": ["Calculated in the DFT code at 0 K, at r²SCAN's structures, which began from a learned potential's search. The other methods are single points. These solution energies haven't been checked against measurements."], "members": [{"member": "Ta₄N₅", "r²SCAN": 4.19, "PBEsol": 4.01, "RPBE": 4.66, "optB86b-vdW": 3.82}, {"member": "Ta₅N₆", "note": "Its own record lists a doubt.", "r²SCAN": 3.75, "PBEsol": 3.62, "RPBE": 4.25, "optB86b-vdW": 3.42}, {"member": "NbO-type WN", "r²SCAN": 6.45, "PBEsol": 5.71, "RPBE": 6.58, "optB86b-vdW": 5.6}], "agreement": {"margin": 0.05, "all methods": {"on_each_member's_sign": {"agree": 3, "disagree": 0}, "on_each_pair's_order": {"agree": 3, "disagree": 0}}, "PBEsol against r²SCAN": {"on_each_member's_sign": {"agree": 3, "disagree": 0}, "on_each_pair's_order": {"agree": 3, "disagree": 0}, "mean_difference": -0.35, "mean_absolute_difference_as_percent_of_the_mean_size": 7.3, "mean_absolute_difference_in_changes_between_members_as_percent_of_their_mean_size": 22.6}, "RPBE against r²SCAN": {"on_each_member's_sign": {"agree": 3, "disagree": 0}, "on_each_pair's_order": {"agree": 3, "disagree": 0}, "mean_difference": 0.367, "mean_absolute_difference_as_percent_of_the_mean_size": 7.6, "mean_absolute_difference_in_changes_between_members_as_percent_of_their_mean_size": 13.7}, "optB86b-vdW against r²SCAN": {"on_each_member's_sign": {"agree": 3, "disagree": 0}, "on_each_pair's_order": {"agree": 3, "disagree": 0}, "mean_difference": -0.517, "mean_absolute_difference_as_percent_of_the_mean_size": 10.8, "mean_absolute_difference_in_changes_between_members_as_percent_of_their_mean_size": 19.3}}}, {"quantity": "the migration barrier as an interstitial, along the easiest direction, in eV", "methods_and_checks": ["Calculated in the DFT code at 0 K, at r²SCAN's structures, which began from a learned potential's search. The other methods are single points. Interstitials' barriers in compounds haven't been checked against measurements."], "members": [{"member": "Ta₄N₅", "r²SCAN": 5.33, "PBEsol": 5.63, "RPBE": 5.01, "optB86b-vdW": 5.44}, {"member": "Ta₅N₆", "note": "Its own record lists a doubt.", "PBEsol": 4.47, "RPBE": 3.93}, {"member": "NbO-type WN", "r²SCAN": 3.44, "PBEsol": 3.99, "RPBE": 3.7, "optB86b-vdW": 3.93}]}]}